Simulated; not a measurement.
{"property": "local vibrational modes of a defect", "host": "β-Si₃N₄", "formula": "Si3N4", "defect": "an interstitial O paired with an interstitial O", "symbol": "O_i–O_i", "charge": "-2", "space_group_of_the_host": "P6_3/m", "series": ["Local modes of an interstitial O paired with another defect, in β-Si₃N₄", "Local modes of O_i–O_i in β-Si₃N₄, by charge", "Local modes of O_i–O_i(-2) across hosts"], "method": "Every value is calculated by DFT, and not measured, in the plane-wave PAW program VASP 6.6.1, and is in the meta-GGA r²SCAN unless it's under another method's name. The cell has 84 sites, on the lattice of r²SCAN in our DFT code, with one mean-value k-point, a cutoff of 500 eV and the PAW files N_GW_new, O_GW_new and Si. Its charge has a uniform background, and its forces no correction for that. Each run began with a rough one in PBEsol, from neutral atoms, whose mismatch in charge can set off a BRMIX warning there. The form and spin that it starts from were the lowest at this charge in HSE06, in a search of many sites, shapes and spins in our DFT code, on an earlier build, in which this charge is stable for some Fermi levels. That leaves out states whose carrier spreads into the host's bands. Such a search misses a lower form in about 4% of cases. r²SCAN relaxed that start, and moved each light atom (O#2, O#3 and N#1) by ±0.02 Å along three axes. The other force constants began as the perfect supercell's in r²SCAN, with guessed springs for new bonds. Those that a local mode needs were then calculated, by further moves along it, until at least 95% of it lay along calculated moves. That analysis is by our own code. To compare methods, the screened hybrid HSE06 and the GGAs PBEsol and RPBE were each set to relax the defect in that cell, and to move it there along the highest of those modes, up to three (only the highest of a degenerate set), allowing for a small change in their shape. All keep that one lattice. Each method's own would change its values. There is no dispersion term, spin–orbit coupling, temperature or zero-point expansion of the lattice.", "lab_check": "For modes of heavier atoms, r²SCAN passed a check against 45 measured lines in semiconductors, with none in an oxide. It found no mode for one. Its harmonic values of the rest were 2.0% off on average and 9% at worst, and its changes between defects in one host were 8% off, with the right sign in 269 of the 270 that were over 3%. HSE06 was about 2% off, and PBEsol and RPBE 3 to 4% too low. Over both H and heavier atoms, 45 isotope shifts were 4.6% off. Most of the measured lines were read in abstracts, reviews and tables, and no mode in a gap of the host's bands was among them.", "known_error": "In 95 defects in oxides, nitrides and other crystals with wide gaps, a cell of about twice this size changed local modes by 0.5% on average and 2.6% at most, but for one that relaxed otherwise. A 2×2×2 k-mesh changed those of about 120 defects by 0.2% on average and 3% at most. Harder PAW files at 950 eV changed 115 defects' modes by 0.5% on average and 7% at most. Moving every atom changed three defects' by at most 0.2%. A mode near a band's edge can count as local in one cell and not in another, and one can be missed if it's weakly localised, above all in a gap, or if it lies mostly on a displaced neighbour. Under 1,000 cm⁻¹ HSE06's values, which come from its forces, are now and then rough. ", "definitions": "A local mode here lies outside the perfect crystal's phonon bands (over 1% above their top, or in a gap and 2.5% clear of them), and has at least 30% of its kinetic energy on the light atoms and their neighbours. The defect's other atoms may have modes of their own, which are given apart, and only where they were calculated and lie over 2% above the bands. The point group is that of the atoms within about 3 Å of the defect, to 0.05 Å. Modes that it makes degenerate are given as one, at their mean, since the cell's shape and its k-points can split them, and can lower the point group too. Wavenumbers are harmonic unless they're called anharmonic, and are for each element's commonest isotope. Whether a mode shows in infrared absorption or Raman scattering isn't calculated. A light atom's force constants and own wavenumbers are with every other atom held, along its three principal axes, and aren't lines of a spectrum. Its quartiles are those of the wavenumbers among which its kinetic energy along that axis is shared once all atoms move. Inside the host's bands these are rough, since they rest mostly on the perfect crystal's force constants, and are no sharp lines. A small v is a vacancy.", "notes": ["The calculated moves show that the defect has a further mode above the host's bands, higher than any that is listed. It has no value here, as it lies mostly on other atoms, or wasn't calculated in full."], "structure_in_r²SCAN": {"shape": "One N lies between the sites, with 1 N at 1.45 Å and 2 Si at 1.66 to 1.91 Å. One O lies between the sites, with 3 Si at 1.66 to 2.04 Å. One O lies between the sites, with 2 Si at 1.61 to 1.77 Å. A 3-fold site of N is empty, 1.42 Å from the N, 1.27 Å from the O and 1.51 Å from the O. Of the host's other atoms, these have drawn apart: Si–N from 1.73 to 2.57 Å.", "point_group": "C1", "atoms_Å": {"N#1": "0.000 0.000 0.000", "O#2": "1.408 1.062 1.529", "O#3": "0.291 2.525 0.024", "N#4": "-0.358 -1.204 -0.718", "Si#5": "-0.223 1.351 -0.946", "Si#6": "-0.116 0.492 1.838", "Si#7": "1.974 2.267 0.514", "Si#8": "1.894 2.074 3.234"}, "largest_force_left_eV/Å": 0.005}, "electrons_in_r²SCAN": {"net_spin_μB": 0, "least_gap_within_one_spin_at_the_k_point_eV": 4.66, "energies_of_other_net_spins_above_it_unrelaxed_eV": {"2 μB": 4.82}}, "top_of_the_host's_phonon_bands_in_r²SCAN": "1121 cm⁻¹, from the force constants of a perfect cell of 168 sites. Those lack the long-range field of the longest longitudinal optical waves, which may lie higher, or in a gap. Without that field a gap among the optical bands can also close, and a mode in it then isn't listed.", "local_modes": [{"r²SCAN_wavenumber_cm⁻¹": 1161, "degeneracy": 1, "lies": "4% above the host's phonon bands, but so near them that the longest longitudinal optical waves, which the cell lacks, may reach it", "motion": "N#1 moves to and fro between N#4 and Si#5, lengthening one distance as it shortens the other: an asymmetric stretch.", "shares_of_its_kinetic_energy": {"N#1": 0.54, "N#4": 0.29, "Si#5": 0.08}, "moves_for_a_longest_of_1": {"N#1": "0.08 1.00 -0.03", "O#2": "-0.06 -0.02 -0.01", "N#4": "-0.35 -0.59 -0.26", "Si#5": "0.06 -0.19 0.18"}, "changes_of_bonds_with_those_moves": {"N#1–N#4": 1.54, "N#1–Si#5": -1.08, "N#1–Si#6": -0.26}, "direction_of_N#1's_move": "88° from the c axis", "isotopes_in_r²SCAN": [{"change": "¹⁵N in place of ¹⁴N at N#1", "wavenumber_cm⁻¹": 1141, "shift_cm⁻¹": -20.0}, {"change": "¹⁵N in place of ¹⁴N at N#4", "wavenumber_cm⁻¹": 1151, "shift_cm⁻¹": -10.5}], "by_method_cm⁻¹": {"r²SCAN": 1161, "HSE06": 1212, "PBEsol": 1161, "RPBE": 1143}, "methods'_range_as_%_of_their_mean": 5.9}], "light_atoms_in_r²SCAN": [{"atom": "O#2", "neighbours_Å": {"Si#6": 1.656, "Si#7": 1.674, "Si#8": 2.042}, "principal_axes": [{"axis": "-0.70 -0.56 0.44", "force_constant_eV/Å²": 51.0, "own_wavenumber_cm⁻¹": 931, "quartiles_cm⁻¹": [750, 1000, 1080]}, {"axis": "-0.66 0.28 -0.69", "force_constant_eV/Å²": 19.6, "own_wavenumber_cm⁻¹": 578, "quartiles_cm⁻¹": [350, 580, 730]}, {"axis": "-0.26 0.78 0.57", "force_constant_eV/Å²": 14.2, "own_wavenumber_cm⁻¹": 491, "quartiles_cm⁻¹": [260, 450, 580]}]}, {"atom": "O#3", "neighbours_Å": {"Si#5": 1.607, "Si#7": 1.772}, "angle_between_them_°": 111, "principal_axes": [{"axis": "-0.51 -0.66 -0.55", "force_constant_eV/Å²": 40.1, "own_wavenumber_cm⁻¹": 826, "quartiles_cm⁻¹": [550, 930, 990]}, {"axis": "-0.79 0.62 -0.02", "force_constant_eV/Å²": 15.9, "own_wavenumber_cm⁻¹": 520, "quartiles_cm⁻¹": [310, 540, 620]}, {"axis": "-0.35 -0.42 0.84", "force_constant_eV/Å²": 12.0, "own_wavenumber_cm⁻¹": 451, "quartiles_cm⁻¹": [260, 370, 580]}]}, {"atom": "N#1", "neighbours_Å": {"N#4": 1.447, "Si#5": 1.664, "Si#6": 1.906}, "principal_axes": [{"axis": "-0.06 -0.98 0.18", "force_constant_eV/Å²": 49.1, "own_wavenumber_cm⁻¹": 976, "quartiles_cm⁻¹": [730, 1160, 1160]}, {"axis": "0.21 0.17 0.96", "force_constant_eV/Å²": 31.1, "own_wavenumber_cm⁻¹": 778, "quartiles_cm⁻¹": [600, 730, 970]}, {"axis": "0.97 -0.10 -0.20", "force_constant_eV/Å²": 10.2, "own_wavenumber_cm⁻¹": 444, "quartiles_cm⁻¹": [320, 440, 500]}]}], "bonds_by_method_Å": {"mean from O#2 to Si#6 and Si#7": {"r²SCAN": 1.665, "HSE06": 1.665, "PBEsol": 1.678, "RPBE": 1.678}, "O#3–Si#5": {"r²SCAN": 1.607, "HSE06": 1.604, "PBEsol": 1.617, "RPBE": 1.622}, "N#1–N#4": {"r²SCAN": 1.447, "HSE06": 1.431, "PBEsol": 1.431, "RPBE": 1.445}}, "host_crystal": {"primitive_cell_Å": ["0.0000 0.0000 -2.9061", "3.8027 -6.5865 0.0000", "-7.6055 0.0000 0.0000"], "supercell_matrices": {"84 sites": [[2, 1, 0], [2, -1, -1], [-2, 0, -1]]}}, "run_times": ["r²SCAN relaxation, force constants and local modes, in VASP, in the small cell (86 atoms): 3,301 s on 16 vCPUs (AMD EPYC).", "HSE06 relaxation and displacements, in VASP, in the small cell (86 atoms): 1,217 s on 16 vCPUs (Intel Xeon).", "PBEsol relaxation and displacements, in VASP, in the small cell (86 atoms): 344 s on 16 vCPUs (AMD EPYC).", "RPBE relaxation and displacements, in VASP, in the small cell (86 atoms): 495 s on 16 vCPUs (AMD EPYC).", "r²SCAN single point at another spin, in VASP, in the small cell (86 atoms): 87 s on 16 vCPUs (AMD EPYC)."]}